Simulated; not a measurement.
{"formula": "K3GdAt6", "space_group": "C2", "property": "Bader charges", "method": {"name": "r²SCAN+rVV10, with Bader's analysis of the density", "program": "our DFT code", "known_error": "In our tests on over 100 crystals, our DFT code's and VASP's mean charges of an element differed by 0.01 e in the median, and by about 0.3 e at most, in perchlorates, where our DFT code's match a calculation with all the electrons."}, "notes": ["A Bader charge is not an oxidation state: in a salt it's usually smaller, and in an alloy it also counts how the atoms share the space.", "Our own script averages the atoms' charges, and gives any maximum of the density on a bond between two like atoms of a non-metal or metalloid to those atoms.", "The values leave out spin–orbit coupling.", "The remaining notes are on the crystal's structure and ground state.", "Nearly all the compounds of At from which the hull is built are copies of like elements' compounds, so a missing competing phase is likelier than usual.", "Spin–orbit coupling, left out unless a result names it, is strong in At. In our r²SCAN tests it raised four astatides' formation energies by 0.2 eV per At atom, lowered KAtF₄'s by as much, and narrowed the astatides' gaps by up to 0.9 eV.", "The gap in r²SCAN+rVV10 is typically 20 to 30% too narrow, by our tests.", "With spin–orbit coupling a gap in r²SCAN+rVV10 is usually too narrow, so it needn't be nearer the real one than the gap without.", "r²SCAN+rVV10 can choose the wrong magnetic order, or give one to a crystal that really has none."], "caution": "The crystal's structure or ground state is in some doubt; see the notes after the results.", "values": {"mean_charges_e": {"K": 0.81, "Gd": 1.82, "At": -0.71}, "mean_basin_volumes_Å3": {"K": 23.0, "Gd": 19.4, "At": 63.8}}, "structure": {"cell": {"a": 8.611, "b": 14.728, "c": 8.3, "beta": 111.3}, "sites": [["K", "2a", 0, 0, 0], ["K", "2a", 0, 0.333, 0], ["K", "2b", 0, 0.8474, 0.5], ["Gd", "2a", 0, 0.6664, 0], ["At", "4c", 0.2128, 0.6636, 0.7592], ["At", "4c", 0.2401, 0.8146, 0.2429], ["At", "4c", 0.2337, 0.5185, 0.2477]], "relaxed_in": "r²SCAN+rVV10", "starting_structure": "a guess, made by putting other elements into another crystal's structure, with its cell estimated from like compounds, by learned potentials and a fit to DFT's volumes"}, "ground_state": {"method": "r²SCAN+rVV10", "program": "our DFT code", "energy_above_hull_meV_per_atom": 39, "magnetic_order": "ferromagnetic", "kind_of_order_is_decided_in_this_method": false}, "notes_on_the_results": {"notes": ["The basins leave out 4% of the cell, where the density is under 0.001 electrons per bohr³.", "The remaining notes are on the crystal's structure and ground state.", "The magnetic order is undecided, since the lowest states are too close to rank with confidence. The spins lie 8.3 Å or more apart and hardly couple, so they would be paramagnetic at all but the lowest temperatures."]}, "run_times": {"this_property": ["Our DFT code, r²SCAN+rVV10 single point with Bader charges (10 atoms, 96 k-points, spin-polarised): 3.7 min on 16 vCPUs (Intel Xeon)."]}}